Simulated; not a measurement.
{"material": "P-4m2 AlInAs₂(100) [zincblende (110)] on Aea2 Si₂CN₄(100)", "family": "junctions of semiconductors and insulators", "design": {"substrate": "Si2CN4", "film": "AlInAs2", "fit": 1}, "method": "One abrupt interface between two stoichiometric slabs in vacuum, at 0 K, with the film strained to the substrate. Indices are on the axes of each space group's standard setting. Each crystal was relaxed beforehand in r²SCAN+rVV10 in VASP. The learned potential PET-MAD ranked its faces and endings, and with D3 chose the arrangement, and but for magnetic metals and some other magnets set the film's thinning and inner displacements and each slab's far face, which DFT holds as they are. r²SCAN+rVV10 in our DFT code (PAW, 480 eV, dipole correction) relaxed up to 6 Å on each side of the interface, and the same atoms of each slab alone, for up to three pairs of endings. The values are those of the pair with the highest work of separation less the cost of its two cuts, which is the potential's less what the bare slabs gain in DFT. Band edges are those of the unstrained bulk crystals in HSE06, plus any spin–orbit shift from r²SCAN in VASP, lined up by the atoms' potentials in each slab's middle, and followed to the interface along any field there.", "check_against_measurements": {"summary": "The valence offsets were compared with published measurements on 103 pairs, whatever face was measured, and the conduction offsets on 40, many of them derived from measured gaps. They were 0.91 and 0.93 eV off (root mean square). Half of the valence offsets were within 0.38 eV, but 19 missed by over 1 eV, and the worst by 3.9 eV. Sorted afterwards, those with a face that is said to be made neutral by a partly filled plane, or with a warning of a field, did no better than predicting no change, and those with a gap of over 6 eV were about 1.2 eV off. The work and the dipole are unchecked. About a fifth of the library was added after this comparison: most of its magnets, ordered alloys and semimetals, every crystal of over 24 atoms, and those with Pr, Nd or a noble gas.", "properties": {"valence offset": {"bar": "missed, with a mean error in a change of 0.92 eV, against a bar of 0.35 and 1.76 for predicting no change", "least_change_taken_as_resolved": "0.95 eV"}, "conduction offset": {"bar": "missed, with a mean error in a change of 0.70 eV, against a bar of 0.35 and 1.42 for predicting no change", "least_change_taken_as_resolved": "0.95 eV"}}}, "known_limit": "Our DFT code often warns that a k-mesh, which is shifted off Γ, lacks the crystal's symmetry. For 107 bulk crystals with that warning, the HSE06 gaps were within 0.1 eV of VASP's. Its effect on the slabs is untested.", "warnings": ["Under this face, AlInAs₂'s ordered cell has planes with unlike shares of In and Al, where a random alloy's are alike. So its bare levels and the values belong to this ordering and ending, and needn't be the alloy's.", "AlInAs₂ is a small ordered cell, which stands for a crystal whose mixed atoms are usually disordered. Its gap and band edges may differ from a random one's by a few tenths of an eV.", "Nothing tests how far the two crystals would react in time, or whether this interface could be grown. Other faces, endings or oxygen contents can give very different values."], "caution": "Some of these results are doubtful; see the notes after them.", "substrate": {"formula": "Si2CN4", "space_group": "Aea2", "lattice_lengths_A": [5.447, 13.937, 4.835], "face": "(100)", "cells_in_the_ending": 1, "outer_planes_before_relaxing": "SiN, CN₂ at 0.7 Å, SiN at 1.3 Å, SiN at 2.8 Å", "on_the_relaxed_bare_face": "each element's outermost atom lies at a depth of 0.0 Å for N, 0.4 Å for C and 0.5 Å for Si", "hse06_gap_eV": 5.77, "r2scan_rvv10_gap_without_spin_orbit_coupling_eV": 4.9, "spin_orbit_coupling_included": false, "bare_ionisation_energy_eV": 7.69, "bare_electron_affinity_eV": 1.92}, "film": {"formula": "AlInAs2", "space_group": "P-4m2", "lattice_lengths_A": [4.14, 4.14, 5.898], "face": "(100)", "cells_in_the_ending": 1, "outer_planes_before_relaxing": "AlAs, InAs at 2.1 Å", "on_the_relaxed_bare_face": "each element's outermost atom lies at a depth of 0.0 Å for As, 0.7 Å for Al and 2.2 Å for In", "note": "The lattice lengths are the unstrained crystal's, and the bare levels the strained film's.", "hse06_gap_eV": 1.4, "r2scan_rvv10_gap_without_spin_orbit_coupling_eV": 1.22, "spin_orbit_coupling_included": true, "bare_ionisation_energy_eV": 5.5, "bare_electron_affinity_eV": 4.1}, "fit": "4 cells of AlInAs₂(100) on 3 of Si₂CN₄(100), with [01-1] along [011], in 101.1 Å² and 243 atoms; the film is strained by +2.9% and +0.6% in the plane and −0.9% along its normal", "values": {"valence_offset_eV": 1.31, "conduction_offset_eV": -3.06, "work_of_separation_J_per_m2": 1.12, "shortest_distance_across_A": 1.85, "interface_dipole_eV": -0.87, "alignment": "straddling (type I), with the lower conduction edge in AlInAs₂ and the higher valence edge in AlInAs₂"}, "standard_errors": {}, "definitions": {"valence_offset_eV": "The film's valence edge less the substrate's.", "conduction_offset_eV": "The film's conduction edge less the substrate's.", "work_of_separation_J_per_m2": "The energy to part the interface into two relaxed slabs, with the film still strained.", "shortest_distance_across_A": "The shortest distance between an atom of the substrate and one of the film.", "interface_dipole_eV": "How far joining raises the film's levels against the substrate's, from where a common vacuum level puts them."}, "search": ["the learned potential PET-MAD, with D3's dispersion, relaxed 32 placings of 2 pairs of endings, and has a work of separation of 1.11 J/m² for this one", "Si₂CN₄ ends, before relaxing and in one cell of its face, in SiN, CN₂ at 0.7 Å, SiN at 1.3 Å, SiN at 2.8 Å", "AlInAs₂ ends, before relaxing and in one cell of its face, in AlAs, InAs at 2.1 Å", "AlInAs₂'s indices are on its ordered cell's axes, and its (100) is the (110) face of its parent zincblende"], "other_endings": ["in the same DFT with AlInAs₂ ending in InAs, AlAs at 2.1 Å, which ranks 0.28 J/m² behind: valence offset +1.30 eV, conduction offset −3.07 eV, dipole −1.03 eV and work of separation 0.83 J/m², with a bare ionisation energy of 5.36 eV for AlInAs₂ and As–N nearest across (its joined cell's furthest atom, of As, moved 1.19 Å)"], "bonding": "shortest distance across 1.85 Å (Al–N, the film's atom first); contacts within 1.17 times their covalent radii and 0.7 Å of both atoms' shortest: Al–N 2.0 per nm² at 1.85–1.93 Å, As–N 1.0 per nm² at 1.86 Å, As–Si 2.0 per nm² at 2.34–2.50 Å, Al–Si 1.0 per nm² at 2.42 Å", "structure": {"cell_A": [[-2.418, 6.968, 0.0], [-12.088, -6.968, 0.0], [0.0, 0.0, 56.0]], "symbols": "N Si N C N Si N N Si N C N Si N N Si N C N Si N N Si N C N Si N N Si N C N Si N N Si N C N Si N N Si N C N Si N N Si N C N Si N N Si N C N Si N N Si N C N Si N N Si N C N Si N N Si N C N Si N N Si N C N Si N N Si N C N Si N N Si N C N Si N N Si N C N Si N N Si N C N Si N N Si N C N Si N N Si N C N Si N N Si N C N Si N N Si N C N Si N In As Al As In As Al As In As Al As In As Al As In As Al As In As Al As In As Al As In As Al As In As Al As In As Al As In As Al As In As Al As In As Al As In As Al As In As Al As In As Al As In As Al As In As Al As In As Al As In As Al As In As Al As In As Al As In As Al As In As Al As", "substrate_atoms": 147, "positions_from_the_learned_potential_A": [[-5.57, 2.68, 6.99], [-7.06, 2.33, 7.49], [-7.78, 0.84, 7.42], [-7.54, -0.37, 7.45], [-4.99, 5.42, 7.48], [-4.86, 3.79, 8.01], [-8.01, 3.5, 8.28], [-5.57, 3.74, 9.62], [-7.25, 4.1, 9.74], [-5.11, -1.2, 9.93], [-5.05, -0.04, 10.23], [-5.06, 1.13, 10.51], [-4.83, 2.79, 10.85], [-8.0, 3.19, 11.01], [-5.57, 3.17, 12.36], [-7.25, 2.82, 12.52], [-7.53, 1.2, 12.9], [-7.5, -0.0, 13.04], [-2.69, -1.2, 13.18], [-4.83, 4.15, 13.57], [-5.57, -3.17, 13.72], [-5.57, 3.8, 15.09], [-7.25, 4.15, 15.24], [-5.11, -1.2, 15.62], [-5.08, -0.0, 15.77], [-5.11, 1.2, 15.91], [-4.83, 2.82, 16.29], [-7.99, 3.17, 16.45], [-5.57, 3.17, 17.81], [-7.25, 2.82, 17.96], [-7.53, 1.2, 18.35], [-7.5, -0.0, 18.49], [-2.69, -1.2, 18.63], [-4.83, 4.15, 19.01], [-5.57, -3.17, 19.17], [-5.56, 3.76, 20.52], [-7.24, 4.07, 20.69], [-5.11, -1.31, 21.22], [-5.03, -0.11, 21.12], [-5.01, 1.09, 21.02], [-4.81, 2.67, 21.61], [-7.98, 2.97, 21.79], [-5.61, 2.82, 23.14], [-7.26, 2.41, 23.25], [-7.5, 0.74, 23.38], [-7.36, -0.4, 23.76], [-4.83, 5.47, 23.58], [-4.87, 3.92, 24.23], [-7.96, 3.26, 24.58], [-12.82, -4.29, 6.99], [-2.22, 2.33, 7.49], [-2.95, 0.84, 7.42], [-2.7, -0.37, 7.45], [-12.24, -1.54, 7.48], [-12.11, -3.18, 8.01], [-3.17, 3.5, 8.28], [-12.83, -3.23, 9.62], [-2.42, 4.1, 9.74], [-2.69, 5.76, 9.93], [-0.22, -0.04, 10.23], [-12.32, -5.84, 10.51], [-12.08, -4.18, 10.85], [-3.16, 3.19, 11.01], [-12.82, -3.8, 12.36], [-2.41, 2.82, 12.52], [-2.69, 1.2, 12.9], [-2.66, 0.0, 13.04], [-12.36, -1.2, 13.18], [-12.08, -2.82, 13.57], [-3.15, 3.8, 13.72], [-12.82, -3.17, 15.09], [-2.41, 4.15, 15.24], [-2.69, 5.77, 15.62], [-0.24, -0.0, 15.77], [-12.36, -5.77, 15.91], [-12.08, -4.15, 16.29], [-3.15, 3.17, 16.45], [-12.82, -3.8, 17.81], [-2.41, 2.82, 17.96], [-2.69, 1.2, 18.35], [-2.66, 0.0, 18.49], [-12.36, -1.2, 18.63], [-12.08, -2.82, 19.01], [-3.15, 3.8, 19.17], [-12.81, -3.17, 20.55], [-2.41, 4.12, 20.69], [-2.67, 5.73, 21.13], [-0.24, -0.04, 21.12], [-12.39, -5.81, 21.11], [-12.1, -4.25, 21.7], [-3.16, 3.12, 21.87], [-12.83, -4.06, 23.29], [-2.45, 2.57, 23.35], [-2.67, 0.87, 23.26], [-2.53, -0.3, 23.45], [-11.65, -1.65, 23.77], [-11.78, -3.23, 24.43], [-3.34, 3.3, 24.66], [-7.99, -4.29, 6.99], [-9.48, -4.64, 7.49], [-12.62, 0.84, 7.42], [-12.38, -0.37, 7.45], [-7.4, -1.54, 7.48], [-7.27, -3.18, 8.01], [-10.42, -3.47, 8.28], [-7.99, -3.23, 9.62], [-9.67, -2.87, 9.74], [-9.94, -1.2, 9.93], [-9.89, -0.04, 10.23], [-9.9, 1.13, 10.51], [-9.67, 2.79, 10.85], [-10.42, -3.78, 11.01], [-7.99, -3.8, 12.36], [-9.66, -4.15, 12.52], [-12.36, 1.2, 12.9], [-12.33, -0.0, 13.04], [-7.53, -1.2, 13.18], [-7.25, -2.82, 13.57], [-10.41, -3.17, 13.72], [-7.99, -3.17, 15.09], [-9.66, -2.82, 15.24], [-9.94, -1.2, 15.62], [-9.91, 0.0, 15.77], [-9.94, 1.2, 15.91], [-7.25, -4.15, 16.29], [-10.41, -3.8, 16.45], [-7.99, -3.8, 17.81], [-9.66, -4.15, 17.96], [-12.36, 1.2, 18.35], [-12.33, -0.0, 18.49], [-7.53, -1.2, 18.63], [-7.25, -2.82, 19.01], [-10.41, -3.17, 19.17], [-7.99, -3.21, 20.52], [-9.67, -2.91, 20.71], [-9.93, -1.3, 21.18], [-9.89, -0.11, 21.07], [-9.91, 1.09, 20.96], [-9.65, 2.65, 21.59], [-10.41, -3.95, 21.88], [-7.94, -4.16, 23.15], [-9.59, -4.64, 23.25], [-12.19, 0.62, 23.15], [-11.92, -0.51, 23.48], [-7.2, -1.53, 24.14], [-7.23, -3.23, 24.47], [-10.28, -4.02, 24.71], [-1.45, -0.82, 48.37], [-6.38, 0.15, 49.01], [-5.42, -0.55, 46.86], [-3.12, 0.43, 46.81], [-1.79, -0.56, 44.73], [-6.52, 0.26, 44.76], [-5.42, -0.54, 42.7], [-3.12, 0.43, 42.7], [-1.8, -0.55, 40.65], [-6.54, 0.28, 40.65], [-5.42, -0.54, 38.6], [-3.12, 0.43, 38.6], [-1.8, -0.55, 36.55], [-6.54, 0.28, 36.55], [-5.42, -0.54, 34.5], [-3.12, 0.43, 34.5], [-1.8, -0.55, 32.44], [-6.54, 0.28, 32.44], [-5.44, -0.58, 30.38], [-3.17, 0.44, 30.47], [-1.8, -0.57, 28.5], [-6.54, 0.13, 28.23], [-4.78, -0.55, 26.61], [-2.69, 0.48, 26.34], [-6.28, 2.66, 48.37], [-8.8, -3.34, 49.01], [-7.83, -4.03, 46.86], [-5.54, -3.06, 46.81], [-6.63, 2.92, 44.73], [-8.94, -3.23, 44.76], [-7.84, -4.02, 42.7], [-5.54, -3.06, 42.7], [-6.63, 2.94, 40.65], [-8.96, -3.2, 40.65], [-7.84, -4.02, 38.6], [-5.54, -3.06, 38.6], [-6.63, 2.94, 36.55], [-8.96, -3.2, 36.55], [-7.84, -4.02, 34.5], [-5.54, -3.06, 34.5], [-6.63, 2.94, 32.44], [-8.96, -3.2, 32.44], [-7.85, -4.0, 30.34], [-5.51, -3.11, 30.27], [-6.51, 2.79, 28.25], [-9.01, -3.1, 28.32], [-8.87, -4.1, 26.04], [-6.79, 4.01, 25.81], [-8.7, -0.82, 48.37], [-13.64, 0.15, 49.01], [-12.67, -0.55, 46.86], [-10.38, 0.43, 46.81], [-9.04, -0.56, 44.73], [-13.77, 0.26, 44.76], [-12.67, -0.54, 42.7], [-10.37, 0.43, 42.7], [-9.05, -0.55, 40.65], [-13.79, 0.28, 40.65], [-12.67, -0.54, 38.6], [-10.37, 0.43, 38.6], [-9.05, -0.55, 36.55], [-13.79, 0.28, 36.55], [-12.67, -0.54, 34.5], [-10.37, 0.43, 34.5], [-9.05, -0.55, 32.44], [-13.79, 0.28, 32.44], [-12.61, -0.51, 30.46], [-10.32, 0.46, 30.37], [-9.19, -0.44, 28.15], [-13.85, 0.35, 28.53], [-12.39, -0.54, 26.84], [-10.41, 0.51, 26.05], [-11.12, -4.3, 48.37], [-3.97, 3.63, 49.01], [-3.0, 2.94, 46.86], [-12.79, -3.06, 46.81], [-11.46, -4.05, 44.73], [-4.1, 3.74, 44.76], [-3.0, 2.94, 42.7], [-12.79, -3.06, 42.7], [-11.47, -4.03, 40.65], [-4.12, 3.77, 40.65], [-3.0, 2.94, 38.6], [-12.79, -3.06, 38.6], [-11.47, -4.03, 36.55], [-4.12, 3.77, 36.55], [-3.0, 2.94, 34.5], [-12.79, -3.06, 34.5], [-11.47, -4.03, 32.44], [-4.12, 3.77, 32.44], [-3.0, 2.94, 30.43], [-12.83, -3.01, 30.46], [-11.44, -3.98, 28.48], [-4.08, 3.77, 28.39], [-2.88, 2.92, 26.41], [-12.8, -2.92, 26.5]], "relaxed_positions_A": [[-5.57, 2.68, 6.99], [-7.06, 2.33, 7.49], [-7.78, 0.84, 7.42], [-7.54, -0.37, 7.45], [-4.99, 5.42, 7.48], [-4.86, 3.79, 8.01], [-8.01, 3.5, 8.28], [-5.57, 3.74, 9.62], [-7.25, 4.1, 9.74], [-5.11, -1.2, 9.93], [-5.05, -0.04, 10.23], [-5.06, 1.13, 10.51], [-4.83, 2.79, 10.85], [-8.0, 3.19, 11.01], [-5.57, 3.17, 12.36], [-7.25, 2.82, 12.52], [-7.53, 1.2, 12.9], [-7.5, 0.0, 13.04], [-2.69, -1.2, 13.18], [-4.83, 4.15, 13.57], [-5.57, -3.17, 13.72], [-5.57, 3.8, 15.09], [-7.25, 4.15, 15.24], [-5.11, -1.2, 15.62], [-5.08, 0.0, 15.77], [-5.11, 1.2, 15.91], [-4.83, 2.82, 16.29], [-7.99, 3.17, 16.45], [-5.57, 3.17, 17.81], [-7.25, 2.82, 17.96], [-7.53, 1.2, 18.35], [-7.5, 0.0, 18.49], [-2.69, -1.2, 18.63], [-4.83, 4.15, 19.01], [-5.57, -3.17, 19.17], [-5.56, 3.77, 20.52], [-7.24, 4.08, 20.7], [-5.13, -1.3, 21.21], [-5.03, -0.1, 21.11], [-5.0, 1.1, 21.0], [-4.81, 2.67, 21.61], [-7.98, 2.98, 21.8], [-5.61, 2.82, 23.14], [-7.26, 2.42, 23.25], [-7.52, 0.74, 23.38], [-7.33, -0.39, 23.77], [-4.79, 5.47, 23.57], [-4.86, 3.92, 24.23], [-7.96, 3.26, 24.59], [-12.82, -4.29, 6.99], [-2.22, 2.33, 7.49], [-2.95, 0.84, 7.42], [-2.7, -0.37, 7.45], [-12.24, -1.54, 7.48], [-12.11, -3.18, 8.01], [-3.17, 3.5, 8.28], [-12.83, -3.23, 9.62], [-2.42, 4.1, 9.74], [-2.69, 5.76, 9.93], [-0.22, -0.04, 10.23], [-12.32, -5.84, 10.51], [-12.08, -4.18, 10.85], [-3.16, 3.19, 11.01], [-12.82, -3.8, 12.36], [-2.41, 2.82, 12.52], [-2.69, 1.2, 12.9], [-2.66, 0.0, 13.04], [-12.36, -1.2, 13.18], [-12.08, -2.82, 13.57], [-3.15, 3.8, 13.72], [-12.82, -3.17, 15.09], [-2.41, 4.15, 15.24], [-2.69, 5.77, 15.62], [-0.24, 0.0, 15.77], [-12.36, -5.77, 15.91], [-12.08, -4.15, 16.29], [-3.15, 3.17, 16.45], [-12.82, -3.8, 17.81], [-2.41, 2.82, 17.96], [-2.69, 1.2, 18.35], [-2.66, 0.0, 18.49], [-12.36, -1.2, 18.63], [-12.08, -2.82, 19.01], [-3.15, 3.8, 19.17], [-12.81, -3.17, 20.56], [-2.41, 4.13, 20.7], [-2.69, 5.73, 21.12], [-0.25, -0.03, 21.12], [-12.4, -5.8, 21.11], [-12.1, -4.25, 21.7], [-3.16, 3.13, 21.88], [-12.83, -4.06, 23.3], [-2.45, 2.58, 23.36], [-2.69, 0.87, 23.26], [-2.52, -0.3, 23.43], [-11.65, -1.65, 23.76], [-11.78, -3.22, 24.43], [-3.34, 3.28, 24.68], [-7.99, -4.29, 6.99], [-9.48, -4.64, 7.49], [-12.62, 0.84, 7.42], [-12.38, -0.37, 7.45], [-7.4, -1.54, 7.48], [-7.27, -3.18, 8.01], [-10.42, -3.47, 8.28], [-7.99, -3.23, 9.62], [-9.67, -2.87, 9.74], [-9.94, -1.2, 9.93], [-9.89, -0.04, 10.23], [-9.9, 1.13, 10.51], [-9.67, 2.79, 10.85], [-10.42, -3.78, 11.01], [-7.99, -3.8, 12.36], [-9.66, -4.15, 12.52], [-12.36, 1.2, 12.9], [-12.33, 0.0, 13.04], [-7.53, -1.2, 13.18], [-7.25, -2.82, 13.57], [-10.41, -3.17, 13.72], [-7.99, -3.17, 15.09], [-9.66, -2.82, 15.24], [-9.94, -1.2, 15.62], [-9.91, 0.0, 15.77], [-9.94, 1.2, 15.91], [-7.25, -4.15, 16.29], [-10.41, -3.8, 16.45], [-7.99, -3.8, 17.81], [-9.66, -4.15, 17.96], [-12.36, 1.2, 18.35], [-12.33, 0.0, 18.49], [-7.53, -1.2, 18.63], [-7.25, -2.82, 19.01], [-10.41, -3.17, 19.17], [-7.99, -3.2, 20.52], [-9.67, -2.9, 20.71], [-9.95, -1.29, 21.17], [-9.89, -0.1, 21.07], [-9.9, 1.1, 20.96], [-9.64, 2.66, 21.59], [-10.41, -3.95, 21.88], [-7.94, -4.13, 23.15], [-9.59, -4.63, 23.25], [-12.19, 0.63, 23.16], [-11.92, -0.51, 23.47], [-7.12, -1.51, 24.16], [-7.23, -3.21, 24.49], [-10.28, -4.02, 24.72], [-1.47, -0.83, 48.39], [-6.4, 0.14, 49.03], [-5.43, -0.55, 46.88], [-3.14, 0.42, 46.83], [-1.81, -0.57, 44.75], [-6.54, 0.25, 44.78], [-5.44, -0.55, 42.72], [-3.14, 0.42, 42.72], [-1.82, -0.56, 40.67], [-6.56, 0.27, 40.67], [-5.44, -0.55, 38.62], [-3.14, 0.42, 38.62], [-1.82, -0.56, 36.56], [-6.56, 0.27, 36.57], [-5.44, -0.55, 34.51], [-3.14, 0.42, 34.51], [-1.82, -0.56, 32.46], [-6.56, 0.27, 32.46], [-5.45, -0.59, 30.39], [-3.18, 0.43, 30.48], [-1.84, -0.58, 28.48], [-6.56, 0.11, 28.24], [-4.82, -0.58, 26.6], [-2.74, 0.46, 26.31], [-6.3, 2.66, 48.39], [-8.82, -3.34, 49.03], [-7.85, -4.04, 46.88], [-5.56, -3.07, 46.83], [-6.64, 2.91, 44.75], [-8.96, -3.24, 44.78], [-7.86, -4.03, 42.72], [-5.56, -3.06, 42.72], [-6.65, 2.93, 40.67], [-8.98, -3.21, 40.67], [-7.86, -4.03, 38.62], [-5.56, -3.06, 38.62], [-6.65, 2.93, 36.56], [-8.98, -3.21, 36.57], [-7.86, -4.03, 34.51], [-5.56, -3.06, 34.51], [-6.65, 2.93, 32.46], [-8.98, -3.21, 32.46], [-7.87, -4.01, 30.36], [-5.52, -3.13, 30.28], [-6.52, 2.76, 28.26], [-9.02, -3.11, 28.33], [-8.87, -4.08, 26.05], [-6.78, 3.98, 25.83], [-8.72, -0.83, 48.39], [-13.65, 0.14, 49.03], [-12.69, -0.55, 46.88], [-10.39, 0.42, 46.83], [-9.06, -0.57, 44.75], [-13.79, 0.25, 44.78], [-12.69, -0.55, 42.72], [-10.39, 0.42, 42.72], [-9.07, -0.56, 40.67], [-13.81, 0.27, 40.67], [-12.69, -0.55, 38.62], [-10.39, 0.42, 38.62], [-9.07, -0.56, 36.56], [-13.81, 0.27, 36.57], [-12.69, -0.55, 34.51], [-10.39, 0.42, 34.51], [-9.07, -0.56, 32.46], [-13.81, 0.27, 32.46], [-12.64, -0.51, 30.47], [-10.34, 0.45, 30.39], [-9.22, -0.45, 28.17], [-13.88, 0.35, 28.52], [-12.38, -0.55, 26.86], [-10.42, 0.5, 26.05], [-11.14, -4.31, 48.39], [-3.98, 3.63, 49.03], [-3.02, 2.93, 46.88], [-12.81, -3.07, 46.83], [-11.48, -4.05, 44.75], [-4.12, 3.73, 44.78], [-3.02, 2.94, 42.72], [-12.81, -3.06, 42.72], [-11.49, -4.04, 40.67], [-4.14, 3.76, 40.67], [-3.02, 2.94, 38.62], [-12.81, -3.06, 38.62], [-11.49, -4.04, 36.56], [-4.14, 3.76, 36.57], [-3.02, 2.94, 34.51], [-12.81, -3.06, 34.51], [-11.49, -4.04, 32.46], [-4.14, 3.76, 32.46], [-3.02, 2.93, 30.44], [-12.84, -3.02, 30.48], [-11.45, -3.99, 28.5], [-4.09, 3.76, 28.41], [-2.9, 2.9, 26.43], [-12.8, -2.93, 26.51]], "largest_force_eV_per_A": 0.02}, "notes_on_the_results": {"warnings": ["The joined cell has rearranged, moving an atom of As in AlInAs₂ by 1.3 Å, and another search could end elsewhere."]}, "run_times": ["structure search with the learned potential PET-MAD and D3 (243 atoms): 758 s on 16 vCPUs (Intel Xeon).", "r²SCAN+rVV10 potentials and edges of a bulk crystal in our DFT code, 2 runs (4 to 14 atoms): 4 to 5 s each on 16 vCPUs (AMD EPYC).", "HSE06 band edges of a bulk crystal in our DFT code, 2 runs (4 to 14 atoms): 7 to 16 s each on 16 vCPUs (AMD EPYC).", "r²SCAN+rVV10 relaxation of a slab in our DFT code, 5 runs (96 to 243 atoms): 65 to 399 s each on 16 vCPUs (AMD EPYC, Intel Xeon).", "r²SCAN+rVV10 single point of a slab in our DFT code, 5 runs (96 to 243 atoms): 63 to 285 s each on 16 vCPUs (AMD EPYC)."]}